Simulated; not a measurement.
{"series": "Core-level shifts of S in cubic BN", "what_changes": "its site, its partner and the charge", "about": "These values are gathered from the members' own records, and the series may have further members that aren't given here. A pair of members is compared in the methods that have both. The methods disagree on it if two put it in opposite orders, each by more than any stated margin, and it's otherwise too close to tell if one is within that margin. Signs are counted likewise. A percentage is null where the mean size is within the margin. Agreement between methods doesn't show that they're right.", "quantities": [{"quantity": "its S 2p shift, against the line of S_N(+1) in the same crystal, in eV", "methods_and_checks": ["Each is a ΔSCF shift in VASP, with a whole core hole, on r²SCAN's structure in a cell of 216 sites, and is positive for a higher binding energy. A small v is a vacancy. This method missed its lab check: r²SCAN's shifts of hosts' atoms were a mean 56% off those measured for the same bonds at surfaces, at interfaces and in films, mostly too large at charged defects and too small at neutral ones, and its shifts of guests were 89% off. That of Si–H in silicon had the wrong sign, and no metal's line was checked. In our tests on a few gas molecules, the frozen core of this PAW file for S made S 2p shifts about 6% larger than all-electron ΔSCF's in PySCF."], "members": [{"member": "Be_B–S_N(0)", "note": "The S has 3 B at 1.77 Å and 1 Be at 1.85 Å.", "r²SCAN": -1.45, "HSE06": -1.47, "PBEsol": -1.43}, {"member": "C_N–S_N(0)", "note": "The S has 4 B at 1.78 to 1.79 Å.", "r²SCAN": -0.83, "HSE06": -0.84, "PBEsol": -0.83}, {"member": "Mg_B–S_N(0)", "note": "The S has 3 B at 1.78 Å and 1 Mg at 2.16 Å.", "r²SCAN": -1.78, "HSE06": -1.81, "PBEsol": -1.76}, {"member": "O_N–S_N(0)", "note": "The S has 4 B at 1.80 to 1.92 Å.", "r²SCAN": -0.82, "HSE06": -0.81, "PBEsol": -0.81}, {"member": "S_N–H_i(0)", "note": "The S has 4 B at 1.77 to 2.00 Å.", "r²SCAN": -1.67, "HSE06": -1.72, "PBEsol": -1.65}, {"member": "S_N–S_N(0), its first S", "note": "The S has 4 B at 1.77 to 2.23 Å.", "r²SCAN": -2.07, "HSE06": -2.11, "PBEsol": -2.0}, {"member": "S_N–S_N(0), its second S", "note": "The S has 4 B at 1.73 to 1.79 Å.", "r²SCAN": -0.94, "HSE06": -0.93, "PBEsol": -0.91}, {"member": "S_N–Si_B(0)", "note": "The S has 3 B at 1.78 to 1.79 Å and 1 Si at 2.12 Å.", "r²SCAN": -1.26, "HSE06": -1.29, "PBEsol": -1.27}, {"member": "S_N–v_B(-2)", "note": "The S has 3 B at 1.79 Å.", "r²SCAN": -3.86, "HSE06": -3.89, "PBEsol": -3.8}], "agreement": {"margin": 0.1, "all methods": {"on_each_member's_sign": {"agree": 9, "disagree": 0}, "on_each_pair's_order": {"agree": 32, "disagree": 0, "too_close_to_tell": 4}}, "HSE06 against r²SCAN": {"on_each_member's_sign": {"agree": 9, "disagree": 0}, "on_each_pair's_order": {"agree": 33, "disagree": 0, "too_close_to_tell": 3}, "mean_difference": -0.0211, "mean_absolute_difference_as_percent_of_the_mean_size": 1.6, "mean_absolute_difference_in_changes_between_members_as_percent_of_their_mean_size": 2.4}, "PBEsol against r²SCAN": {"on_each_member's_sign": {"agree": 9, "disagree": 0}, "on_each_pair's_order": {"agree": 33, "disagree": 0, "too_close_to_tell": 3}, "mean_difference": 0.0244, "mean_absolute_difference_as_percent_of_the_mean_size": 1.6, "mean_absolute_difference_in_changes_between_members_as_percent_of_their_mean_size": 3.0}}}]}